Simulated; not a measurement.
{"material": "amorphous Si₆₂Sr₂₆Al₁₂ oxide", "family": "silicate, aluminate and oxynitride glasses", "design": {"Al": 12, "Mg": 0, "Sr": 26, "La": 0, "Y": 0, "Sc": 0, "Ta": 0, "Ti": 0, "nitrogen": 0}, "nominal_atomic_percent": {"Si": 23.13, "Sr": 9.7, "Al": 4.48, "O": 62.69}, "method": "One small cell of this glass, which a learned potential quenched from the melt. r²SCAN in the DFT code relaxed the atoms without spin, in a cell whose volume the potential had set, and HSE06 was run on the result. A gap lies between a cell's highest filled and lowest empty levels at Γ, so tail and defect states count. The formation energy is from the elements' crystals and O₂ and N₂ molecules, with no correction. The quench is many orders of magnitude faster than any real melt's, and the glass has no hydrogen or pores, so a deposited film may be denser or lighter. This composition may crystallise or unmix when it is really melted.", "check_against_measurements": "None of these values has been checked against measurements.", "atoms_in_the_cell": {"Al": 2, "O": 49, "Si": 19, "Sr": 8}, "shows_crystalline_order": false, "formation_energy_ev_per_atom": -3.071, "r2scan_gap_ev": 4.55, "hse06_gap_ev": 5.621, "relaxation": {"converged": true, "steps": 8, "energy_change_ev": -0.083, "largest_force_left_ev_per_angstrom": 0.052}, "structure_from_the_learned_potential": {"cubic_cell_side_angstrom": 10.54, "positions_angstrom": {"Al": [[4.674, 3.118, 9.943], [8.013, 0.787, 2.423]], "O": [[6.249, 3.139, 0.158], [7.275, 4.389, 8.678], [3.016, 8.17, 2.761], [10.016, 9.333, 6.202], [7.404, 5.548, 0.58], [9.361, 3.952, 4.177], [9.803, 2.643, 8.196], [5.944, 0.349, 5.997], [7.211, 6.949, 6.552], [7.099, 4.928, 3.529], [7.356, 3.284, 5.68], [0.576, 7.944, 9.026], [3.896, 7.206, 0.357], [2.213, 1.037, 9.305], [0.845, 4.795, 2.853], [6.972, 9.933, 2.909], [10.426, 5.23, 8.753], [4.66, 5.087, 2.497], [9.622, 0.399, 2.891], [5.157, 8.46, 6.242], [6.291, 7.367, 2.626], [7.269, 8.737, 0.522], [1.087, 1.232, 1.173], [9.068, 3.667, 10.534], [3.347, 4.284, 6.822], [4.821, 6.287, 7.511], [7.964, 0.695, 0.703], [2.304, 6.194, 8.287], [4.564, 2.007, 8.58], [3.508, 2.782, 4.626], [2.07, 9.109, 0.453], [0.758, 2.218, 3.544], [3.404, 2.584, 0.585], [1.592, 8.224, 4.972], [3.69, 10.331, 7.386], [0.206, 6.791, 6.704], [2.321, 1.956, 6.92], [8.143, 10.212, 8.825], [5.244, 6.276, 4.819], [4.825, 9.391, 1.384], [3.673, 9.893, 4.734], [1.116, 3.34, 10.106], [7.412, 2.29, 3.151], [9.894, 9.445, 0.111], [0.47, 7.055, 0.979], [1.594, 10.294, 3.254], [4.095, 4.684, 9.412], [9.539, 7.44, 4.43], [1.167, 3.871, 5.442]], "Si": [[6.306, 8.863, 1.887], [2.623, 3.198, 5.856], [2.457, 9.14, 3.958], [3.427, 8.482, 1.185], [1.947, 2.013, 0.077], [0.618, 8.368, 0.103], [4.633, 9.985, 6.064], [3.259, 1.214, 8.024], [5.755, 5.908, 3.304], [7.492, 4.18, 10.279], [7.765, 3.521, 4.165], [0.464, 3.733, 3.964], [10.209, 3.662, 9.356], [0.055, 7.987, 5.515], [8.306, 9.925, 10.389], [3.616, 5.307, 7.997], [0.59, 0.871, 2.703], [5.65, 6.929, 6.246], [0.744, 6.542, 8.217]], "Sr": [[7.745, 9.14, 5.295], [9.258, 6.101, 2.347], [5.995, 6.826, 9.73], [8.714, 5.059, 6.756], [7.012, 1.892, 7.676], [4.851, 2.665, 2.791], [2.508, 5.413, 1.24], [10.474, 0.161, 8.078]]}}, "structure_relaxed_by_dft": {"cubic_cell_side_angstrom": 10.54, "positions_angstrom": {"Al": [[4.687, 3.127, 9.945], [8.027, 0.805, 2.419]], "O": [[6.243, 3.141, 0.178], [7.274, 4.385, 8.683], [3.02, 8.179, 2.764], [9.997, 9.316, 6.209], [7.401, 5.559, 0.574], [9.374, 3.95, 4.141], [9.771, 2.632, 8.185], [5.935, 0.358, 6.0], [7.152, 6.914, 6.578], [7.105, 4.941, 3.526], [7.376, 3.303, 5.666], [0.58, 7.936, 9.046], [3.924, 7.214, 0.389], [2.207, 1.04, 9.294], [0.878, 4.809, 2.859], [6.99, 9.946, 2.912], [10.357, 5.236, 8.766], [4.681, 5.085, 2.467], [9.631, 0.406, 2.897], [5.167, 8.47, 6.204], [6.275, 7.392, 2.64], [7.273, 8.745, 0.525], [1.083, 1.245, 1.158], [9.044, 3.655, 10.537], [3.348, 4.268, 6.823], [4.751, 6.319, 7.497], [8.0, 0.709, 0.699], [2.264, 6.109, 8.373], [4.562, 2.018, 8.573], [3.498, 2.791, 4.621], [2.089, 9.112, 0.461], [0.797, 2.225, 3.539], [3.386, 2.614, 0.568], [1.57, 8.242, 4.968], [3.695, 10.335, 7.391], [0.216, 6.791, 6.733], [2.327, 1.95, 6.904], [8.19, 10.192, 8.833], [5.23, 6.262, 4.8], [4.83, 9.417, 1.404], [3.657, 9.917, 4.742], [1.09, 3.335, 10.074], [7.412, 2.302, 3.148], [9.917, 9.422, 0.16], [0.513, 7.034, 0.982], [1.598, 10.294, 3.238], [4.146, 4.691, 9.397], [9.527, 7.385, 4.483], [1.149, 3.867, 5.444]], "Si": [[6.312, 8.875, 1.896], [2.608, 3.2, 5.84], [2.456, 9.142, 3.961], [3.447, 8.489, 1.198], [1.937, 2.031, 0.055], [0.644, 8.353, 0.124], [4.627, 9.993, 6.059], [3.261, 1.224, 8.015], [5.757, 5.911, 3.285], [7.479, 4.19, 10.284], [7.777, 3.539, 4.151], [0.476, 3.745, 3.952], [10.166, 3.65, 9.348], [0.048, 7.974, 5.532], [8.337, 9.923, 10.403], [3.597, 5.291, 7.999], [0.598, 0.882, 2.695], [5.599, 6.916, 6.232], [0.724, 6.523, 8.248]], "Sr": [[7.729, 9.064, 5.298], [9.299, 6.089, 2.339], [6.014, 6.823, 9.69], [8.71, 5.081, 6.727], [7.025, 1.915, 7.657], [4.848, 2.65, 2.803], [2.521, 5.404, 1.233], [10.486, 0.155, 8.064]]}}, "run_times": ["a learned potential's quench at 7 K/ps in LAMMPS, 4 melts to a run, 4 runs (402 atoms): 2,720 to 2,979 s each on 4 vCPUs (AMD EPYC, Intel Xeon).", "a learned potential's quench of 6 small cells in LAMMPS (80 atoms): 176 s on 4 vCPUs (AMD EPYC).", "r²SCAN relaxation, 6 runs (78 to 83 atoms): 23 to 90 s each on 16 vCPUs (AMD EPYC, Intel Xeon).", "r²SCAN single point, 6 runs (78 to 83 atoms): 5 to 23 s each on 16 vCPUs (AMD EPYC, Intel Xeon).", "HSE06 single point, 6 runs (78 to 83 atoms): 12 to 50 s each on 16 vCPUs (AMD EPYC, Intel Xeon)."]}